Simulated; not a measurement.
{"series": "Wet etching by HF with HCl, with 3 further water molecules: Si–NHSiH₃, with NH₂ or F on the centre", "what_changes": "the number of F groups on the centre", "about": "These values are gathered from the members' own records, and the series may have further members that aren't given here. A pair of members is compared in the methods that have both. The methods disagree on it if two put it in opposite orders, each by more than any stated margin, and it's otherwise too close to tell if one is within that margin. Signs are counted likewise. A percentage is null where the mean size is within the margin. Agreement between methods doesn't show that they're right.", "quantities": [{"quantity": "the free-energy barrier at 25 °C, in kJ/mol, as the largest rise from the separate reactants, their complex or an intermediate", "methods_and_checks": ["Each cluster is a free molecule, whose name gives the bond that breaks after a dash, or as atoms 1 and 2 of its SMILES, and one step's rate isn't a film's etch rate. The functionals' values are def2-TZVPD single points by PySCF 2.15.1, in SMD water unless another continuum is named, on B3LYP-D4's structures, which a learned potential proposed, and with B3LYP-D4's vibrations. Any CCSD(T) is Psi4 1.11's DLPNO, with MP2's correction to the basis limit and ωB97M-V's solvation. The separate reactants are the cluster alone, and the etchant with its waters, each at 1 mol/L but for water, which is pure. Every method's barrier is along the path whose top is the lowest found by ωB97M-V, though it may start from a minimum beside that path, and every method's highest free energy is on that same path, which needn't be the lowest by the other methods. These calculations missed their check against measurements. ωB97M-V's barriers are 13 kJ/mol (17%) off on average for molecules in water, and order 49 of 53 clearly different pairs rightly, but its differences are about as far off as the measured ones are large. Against films' etch rates it's 27 kJ/mol (30%) off for Si, Ge and their compounds, and 44 (54%) too low for metals' oxides. It orders only 24 of 35 clear pairs of films rightly, and wrongly makes nitride faster than silica in dilute HF, and Ge slower than Si in H₂O₂.", "The etchant's parts start together, and the cost of bringing them together from a dilute bath is left out."]}, {"quantity": "the path's highest free energy above the separate reactants at 25 °C, in kJ/mol", "methods_and_checks": ["Each cluster is a free molecule, whose name gives the bond that breaks after a dash, or as atoms 1 and 2 of its SMILES, and one step's rate isn't a film's etch rate. The functionals' values are def2-TZVPD single points by PySCF 2.15.1, in SMD water unless another continuum is named, on B3LYP-D4's structures, which a learned potential proposed, and with B3LYP-D4's vibrations. Any CCSD(T) is Psi4 1.11's DLPNO, with MP2's correction to the basis limit and ωB97M-V's solvation. The separate reactants are the cluster alone, and the etchant with its waters, each at 1 mol/L but for water, which is pure. Every method's barrier is along the path whose top is the lowest found by ωB97M-V, though it may start from a minimum beside that path, and every method's highest free energy is on that same path, which needn't be the lowest by the other methods. These calculations missed their check against measurements. ωB97M-V's barriers are 13 kJ/mol (17%) off on average for molecules in water, and order 49 of 53 clearly different pairs rightly, but its differences are about as far off as the measured ones are large. Against films' etch rates it's 27 kJ/mol (30%) off for Si, Ge and their compounds, and 44 (54%) too low for metals' oxides. It orders only 24 of 35 clear pairs of films rightly, and wrongly makes nitride faster than silica in dilute HF, and Ge slower than Si in H₂O₂.", "The etchant's parts start together, and the cost of bringing them together from a dilute bath is left out."], "members": [{"member": "Si(NH₂)₃–NHSiH₃", "ωB97M-V": -29.2, "PBE0-D3(BJ)": -21.7, "r²SCAN-D4": -23.4, "LC-ωPBE-D3(BJ)": -29.0}, {"member": "Si(NH₂)₂F–NHSiH₃", "ωB97M-V": -13.3, "PBE0-D3(BJ)": -7.9, "r²SCAN-D4": -12.3, "LC-ωPBE-D3(BJ)": -10.9, "ωB97M-V in C-PCM": -11.4}, {"member": "Si(NH₂)F₂–NHSiH₃", "ωB97M-V": 12.5, "PBE0-D3(BJ)": 12.7, "r²SCAN-D4": 10.6, "LC-ωPBE-D3(BJ)": 14.4, "CCSD(T)": 11.2, "ωB97M-V in C-PCM": 8.5}, {"member": "SiF₃–NHSiH₃", "ωB97M-V": 33.0, "PBE0-D3(BJ)": 39.5, "r²SCAN-D4": 31.5, "LC-ωPBE-D3(BJ)": 38.0, "CCSD(T)": 36.2, "ωB97M-V in C-PCM": 40.6}]}]}